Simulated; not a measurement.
{"series": "Thermal ALD from Mo((CH3)3CN)2(N(CH3)2)2 and H2", "what_changes": "the film or its face", "about": "These values are gathered from the members' own records, and the series may have further members that aren't given here. A pair of members is compared in the methods that have both. The methods disagree on it if two put it in opposite orders, each by more than any stated margin, and it's otherwise too close to tell if one is within that margin. Signs are counted likewise. A percentage is null where the mean size is within the margin. Agreement between methods doesn't show that they're right.", "quantities": [{"quantity": "the lowest temperature at which one dose of the precursor by itself leaves a C atom a nm² in broken ligands, in K", "methods_and_checks": ["Our own mean-field simulations of thermal ALD on one face of the film, every 25 °C from 50 to 650 °C, with rate constants from plane-wave DFT: rev-vdW-DF2's structures and vibrations, and each functional's single points. Doses are 10 Pa of the precursor for 2 s and 100 Pa of each co-reactant for 10 s. optB88-vdW is close kin to rev-vdW-DF2, and RPBE has no dispersion, which can give a molecule a false barrier to landing. The model has only the film's own surface and buries free carbon only where a quantity says so, so it can miss the decomposition that ends a real window. It assumes that by-products never return, so that an uphill cycle can run, that a dose of Si or B limits itself, and that just one layer of a compound film can react in a cycle, and mixes freely. It also assumes that H and a co-reactant's own species don't crowd the precursor's, though in DFT's layers they do. Many windows rest on that, so a note gives rev-vdW-DF2's value with shared crowding where it differs. Each cycle has its own list of steps, whose choice can change a carbon-bearing precursor's growth hundreds of times, and decide whether there is any. A full layer can jam, since a step's products need their whole size in it, which can give a false lack of growth. Growth can be very sensitive to those sizes: making one residue 7% smaller cut one cycle's a hundredfold, and giving fragments that differ only in H their own sizes, in place of one, moved some onsets by over 200 K, in several functionals alike. Growth counts as the film's where it's near its composition, the precursor doesn't go on depositing with its residues, and no one foreign solid stays favoured, with over one atom a nm² of its foreign elements on the face, through all the doses (in unlimited growth, the precursor's) of the last cycle, or of most of the last ones where they swing. One usually is after some dose, so a real film may be impure. Growth doesn't count as self-limited where a longer dose of the precursor, or of a co-reactant with Al or Zn, was found to raise the deposit steeply, to several layers. All four functionals put every checked deposition from a halide, a carbonyl or RuO4 too far uphill, by about half of its enthalpy's mean size, so a lack of growth, or etching, may be false even where they agree. This model missed our pass mark against published processes (70% of each outcome right, and temperatures within 50 K, better than guessing their median and 75% in order). So did an earlier version, whose cases guided its changes. It ran at its own doses, on flat faces, and is fitted to no case, but wasn't built blind to any. Growth counted, self-limited or not, at any temperature that the paper tried, unless one foreign solid stayed favoured. The figures are rev-vdW-DF2's. Its new cases are too few for a pass. Of 6 processes that grew the metal, it grew it in 3, but all of those are just old cases with one more dose. In 6 that grew an oxide or a nitride, it grew no metal, but nothing else either. For 7 precursors, its temperatures of decomposition were a mean 219 K from the published ones (42% of the absolute temperature; +162 K with its sign), or 120 K (23%; +40 K) if their carbon can become graphite, against 85 K for guessing their median. Many of the published ones are only upper bounds, and one is disputed. On the old cases, which are no test of the changes, it grew the metal in 19 of the 24 that did (RPBE in 4, and rev-vdW-DF2 in 2 if every adsorbate crowds every other), and wrongly in 3 of the 11 that didn't. It was off by 78 K (16%; +58 K) in 18 lowest reported temperatures of growth, against 47 K for guessing, and by 267 K (50%; +255 K) in 8 of decomposition, or 126 K (24%; +37 K) with graphite, against 86 K. Temperatures outside 50 to 650 °C count as those ends, and without graphite 9 of the 15 precursors didn't decompose below 650 °C. Most of the processes that grew the metal burn the ligands of Ru, Rh or Ir, and none confirms the model's growth from a chloride, or of a silicide or an aluminide. The model also missed our pass mark on published processes for Co, Cu, Ni, Pt, W and four nitrides, with no silicide or aluminide among them. They were listed beforehand, but the model was then changed after runs on closely related cycles, and a few weren't calculated. In rev-vdW-DF2 it grew the metal in 13 of 15 that did (7 if every adsorbate crowds every other, and 4 in RPBE), though two of those were only a Cu precursor's own decomposition. The count stayed at 13 until more of nitrogen's steps were added, which made it 14, but that came after these results had been seen, so the gain is no test. It grew the metal in just 2 of 12 more that had been set aside as poorer tests. It grew a conducting nitride in 2 of 10 that did, and only from 450 °C. Of 28 that gave an oxide, another nitride or nothing, it wrongly grew the conductor in 11 (4 with that crowding), and nothing in 14. With O₂ or O₃ as the only co-reactant, all 12 processes of Co, Cu, Ni and W really gave oxides, but it gave the metal in 7. It was off by a mean 122 K (23% of the absolute temperature; +89 K with its sign) in 11 lowest reported temperatures of growth, most of all on the nitrides, against 79 K for guessing their median. In 11 temperatures of decomposition, many only bounds and none on Cu or Ni, it was off by 264 K (51%; +264 K), or 135 K (26%; +84 K) with graphite, against 66 K. Those figures count as 650 °C the 2 that didn't grow below that, and the 7 that didn't decompose (1 with graphite)."], "members": [{"member": "Mo(110)", "note": "None up to 923 K in RPBE. Perhaps lower in rev-vdW-DF2, r²SCAN+rVV10 and optB88-vdW. The precursor's carbon has no sink in the model's main runs, so any that stays shuts the face, and limits the growth by assumption. A lack of deposition by the precursor alone, or a window's upper end, is therefore no sign that it's stable. In the other limit, if its carbon can also become graphite with no barrier, which may be too easy, the precursor alone first goes on depositing at 550 °C in rev-vdW-DF2. Only bare C atoms and chains become graphite, so any other fragments can jam the face, and delay that by over 100 K.", "rev-vdW-DF2": 323.0, "r²SCAN+rVV10": 323.0, "optB88-vdW": 323.0}, {"member": "Mo(111)", "note": "None up to 923 K in RPBE. Perhaps lower in rev-vdW-DF2, r²SCAN+rVV10 and optB88-vdW. The precursor's carbon has no sink in the model's main runs, so any that stays shuts the face, and limits the growth by assumption. A lack of deposition by the precursor alone, or a window's upper end, is therefore no sign that it's stable. In the other limit, if its carbon can also become graphite with no barrier, which may be too easy, the precursor alone first goes on depositing at 225 °C in rev-vdW-DF2. Only bare C atoms and chains become graphite, so any other fragments can jam the face, and delay that by over 100 K.", "rev-vdW-DF2": 323.0, "r²SCAN+rVV10": 323.0, "optB88-vdW": 323.0}, {"member": "Mo(321)", "note": "Perhaps lower in rev-vdW-DF2, r²SCAN+rVV10, optB88-vdW and RPBE. In the model all sites are alike, and each fragment and top has the best place that was found, so on this face every site can act as the step's edge, and the terraces have no paths of their own. The precursor's carbon has no sink in the model's main runs, so any that stays shuts the face, and limits the growth by assumption. A lack of deposition by the precursor alone, or a window's upper end, is therefore no sign that it's stable. In the other limit, if its carbon can also become graphite with no barrier, which may be too easy, the precursor alone first goes on depositing at 325 °C in rev-vdW-DF2. Only bare C atoms and chains become graphite, so any other fragments can jam the face, and delay that by over 100 K. Near or below the simulated amounts of C*, DFT's layers rebuild the face or react, so their saturation is unsure, and a real face may go on reacting.", "rev-vdW-DF2": 323.0, "r²SCAN+rVV10": 323.0, "optB88-vdW": 323.0, "RPBE": 323.0}], "agreement": {"margin": 25.0, "all methods but RPBE": {"on_each_member's_sign": {"agree": 3, "disagree": 0}, "on_each_pair's_order": {"agree": 0, "disagree": 0, "too_close_to_tell": 3}}, "all methods": {"on_each_member's_sign": {"agree": 3, "disagree": 0}, "on_each_pair's_order": {"agree": 0, "disagree": 0, "too_close_to_tell": 3}}, "r²SCAN+rVV10 against rev-vdW-DF2": {"on_each_member's_sign": {"agree": 3, "disagree": 0}, "on_each_pair's_order": {"agree": 0, "disagree": 0, "too_close_to_tell": 3}, "mean_difference": 0.0, "mean_absolute_difference_as_percent_of_the_mean_size": 0.0, "mean_absolute_difference_in_changes_between_members_as_percent_of_their_mean_size": null}, "optB88-vdW against rev-vdW-DF2": {"on_each_member's_sign": {"agree": 3, "disagree": 0}, "on_each_pair's_order": {"agree": 0, "disagree": 0, "too_close_to_tell": 3}, "mean_difference": 0.0, "mean_absolute_difference_as_percent_of_the_mean_size": 0.0, "mean_absolute_difference_in_changes_between_members_as_percent_of_their_mean_size": null}}}, {"quantity": "the lowest temperature at which the precursor by itself goes on depositing if its carbon can also become graphite with no barrier, in K", "methods_and_checks": ["Our own mean-field simulations of thermal ALD on one face of the film, every 25 °C from 50 to 650 °C, with rate constants from plane-wave DFT: rev-vdW-DF2's structures and vibrations, and each functional's single points. Doses are 10 Pa of the precursor for 2 s and 100 Pa of each co-reactant for 10 s. optB88-vdW is close kin to rev-vdW-DF2, and RPBE has no dispersion, which can give a molecule a false barrier to landing. The model has only the film's own surface and buries free carbon only where a quantity says so, so it can miss the decomposition that ends a real window. It assumes that by-products never return, so that an uphill cycle can run, that a dose of Si or B limits itself, and that just one layer of a compound film can react in a cycle, and mixes freely. It also assumes that H and a co-reactant's own species don't crowd the precursor's, though in DFT's layers they do. Many windows rest on that, so a note gives rev-vdW-DF2's value with shared crowding where it differs. Each cycle has its own list of steps, whose choice can change a carbon-bearing precursor's growth hundreds of times, and decide whether there is any. A full layer can jam, since a step's products need their whole size in it, which can give a false lack of growth. Growth can be very sensitive to those sizes: making one residue 7% smaller cut one cycle's a hundredfold, and giving fragments that differ only in H their own sizes, in place of one, moved some onsets by over 200 K, in several functionals alike. Growth counts as the film's where it's near its composition, the precursor doesn't go on depositing with its residues, and no one foreign solid stays favoured, with over one atom a nm² of its foreign elements on the face, through all the doses (in unlimited growth, the precursor's) of the last cycle, or of most of the last ones where they swing. One usually is after some dose, so a real film may be impure. Growth doesn't count as self-limited where a longer dose of the precursor, or of a co-reactant with Al or Zn, was found to raise the deposit steeply, to several layers. All four functionals put every checked deposition from a halide, a carbonyl or RuO4 too far uphill, by about half of its enthalpy's mean size, so a lack of growth, or etching, may be false even where they agree. This model missed our pass mark against published processes (70% of each outcome right, and temperatures within 50 K, better than guessing their median and 75% in order). So did an earlier version, whose cases guided its changes. It ran at its own doses, on flat faces, and is fitted to no case, but wasn't built blind to any. Growth counted, self-limited or not, at any temperature that the paper tried, unless one foreign solid stayed favoured. The figures are rev-vdW-DF2's. Its new cases are too few for a pass. Of 6 processes that grew the metal, it grew it in 3, but all of those are just old cases with one more dose. In 6 that grew an oxide or a nitride, it grew no metal, but nothing else either. For 7 precursors, its temperatures of decomposition were a mean 219 K from the published ones (42% of the absolute temperature; +162 K with its sign), or 120 K (23%; +40 K) if their carbon can become graphite, against 85 K for guessing their median. Many of the published ones are only upper bounds, and one is disputed. On the old cases, which are no test of the changes, it grew the metal in 19 of the 24 that did (RPBE in 4, and rev-vdW-DF2 in 2 if every adsorbate crowds every other), and wrongly in 3 of the 11 that didn't. It was off by 78 K (16%; +58 K) in 18 lowest reported temperatures of growth, against 47 K for guessing, and by 267 K (50%; +255 K) in 8 of decomposition, or 126 K (24%; +37 K) with graphite, against 86 K. Temperatures outside 50 to 650 °C count as those ends, and without graphite 9 of the 15 precursors didn't decompose below 650 °C. Most of the processes that grew the metal burn the ligands of Ru, Rh or Ir, and none confirms the model's growth from a chloride, or of a silicide or an aluminide. The model also missed our pass mark on published processes for Co, Cu, Ni, Pt, W and four nitrides, with no silicide or aluminide among them. They were listed beforehand, but the model was then changed after runs on closely related cycles, and a few weren't calculated. In rev-vdW-DF2 it grew the metal in 13 of 15 that did (7 if every adsorbate crowds every other, and 4 in RPBE), though two of those were only a Cu precursor's own decomposition. The count stayed at 13 until more of nitrogen's steps were added, which made it 14, but that came after these results had been seen, so the gain is no test. It grew the metal in just 2 of 12 more that had been set aside as poorer tests. It grew a conducting nitride in 2 of 10 that did, and only from 450 °C. Of 28 that gave an oxide, another nitride or nothing, it wrongly grew the conductor in 11 (4 with that crowding), and nothing in 14. With O₂ or O₃ as the only co-reactant, all 12 processes of Co, Cu, Ni and W really gave oxides, but it gave the metal in 7. It was off by a mean 122 K (23% of the absolute temperature; +89 K with its sign) in 11 lowest reported temperatures of growth, most of all on the nitrides, against 79 K for guessing their median. In 11 temperatures of decomposition, many only bounds and none on Cu or Ni, it was off by 264 K (51%; +264 K), or 135 K (26%; +84 K) with graphite, against 66 K. Those figures count as 650 °C the 2 that didn't grow below that, and the 7 that didn't decompose (1 with graphite)."], "members": [{"member": "Mo(110)", "note": "No temperature can be given in RPBE. The precursor's carbon has no sink in the model's main runs, so any that stays shuts the face, and limits the growth by assumption. A lack of deposition by the precursor alone, or a window's upper end, is therefore no sign that it's stable. In the other limit, if its carbon can also become graphite with no barrier, which may be too easy, the precursor alone first goes on depositing at 550 °C in rev-vdW-DF2. Only bare C atoms and chains become graphite, so any other fragments can jam the face, and delay that by over 100 K.", "rev-vdW-DF2": 823.0, "r²SCAN+rVV10": 873.0, "optB88-vdW": 823.0}, {"member": "Mo(111)", "note": "No temperature can be given in RPBE. The precursor's carbon has no sink in the model's main runs, so any that stays shuts the face, and limits the growth by assumption. A lack of deposition by the precursor alone, or a window's upper end, is therefore no sign that it's stable. In the other limit, if its carbon can also become graphite with no barrier, which may be too easy, the precursor alone first goes on depositing at 225 °C in rev-vdW-DF2. Only bare C atoms and chains become graphite, so any other fragments can jam the face, and delay that by over 100 K.", "rev-vdW-DF2": 498.0, "r²SCAN+rVV10": 523.0, "optB88-vdW": 523.0}, {"member": "Mo(321)", "note": "No temperature can be given in RPBE. With shared crowding, 573 K. In the model all sites are alike, and each fragment and top has the best place that was found, so on this face every site can act as the step's edge, and the terraces have no paths of their own. The precursor's carbon has no sink in the model's main runs, so any that stays shuts the face, and limits the growth by assumption. A lack of deposition by the precursor alone, or a window's upper end, is therefore no sign that it's stable. In the other limit, if its carbon can also become graphite with no barrier, which may be too easy, the precursor alone first goes on depositing at 325 °C in rev-vdW-DF2. Only bare C atoms and chains become graphite, so any other fragments can jam the face, and delay that by over 100 K. Near or below the simulated amounts of C*, DFT's layers rebuild the face or react, so their saturation is unsure, and a real face may go on reacting.", "rev-vdW-DF2": 598.0, "r²SCAN+rVV10": 598.0, "optB88-vdW": 598.0}], "agreement": {"margin": 25.0, "all methods": {"on_each_member's_sign": {"agree": 3, "disagree": 0}, "on_each_pair's_order": {"agree": 3, "disagree": 0}}, "r²SCAN+rVV10 against rev-vdW-DF2": {"on_each_member's_sign": {"agree": 3, "disagree": 0}, "on_each_pair's_order": {"agree": 3, "disagree": 0}, "mean_difference": 25.0, "mean_absolute_difference_as_percent_of_the_mean_size": 3.9, "mean_absolute_difference_in_changes_between_members_as_percent_of_their_mean_size": 15.4}, "optB88-vdW against rev-vdW-DF2": {"on_each_member's_sign": {"agree": 3, "disagree": 0}, "on_each_pair's_order": {"agree": 3, "disagree": 0}, "mean_difference": 8.33, "mean_absolute_difference_as_percent_of_the_mean_size": 1.3, "mean_absolute_difference_in_changes_between_members_as_percent_of_their_mean_size": 7.7}}}, {"quantity": "the width of the film's window of self-limited growth up to 400 °C, in K (25 for each temperature in it)", "methods_and_checks": ["Our own mean-field simulations of thermal ALD on one face of the film, every 25 °C from 50 to 650 °C, with rate constants from plane-wave DFT: rev-vdW-DF2's structures and vibrations, and each functional's single points. Doses are 10 Pa of the precursor for 2 s and 100 Pa of each co-reactant for 10 s. optB88-vdW is close kin to rev-vdW-DF2, and RPBE has no dispersion, which can give a molecule a false barrier to landing. The model has only the film's own surface and buries free carbon only where a quantity says so, so it can miss the decomposition that ends a real window. It assumes that by-products never return, so that an uphill cycle can run, that a dose of Si or B limits itself, and that just one layer of a compound film can react in a cycle, and mixes freely. It also assumes that H and a co-reactant's own species don't crowd the precursor's, though in DFT's layers they do. Many windows rest on that, so a note gives rev-vdW-DF2's value with shared crowding where it differs. Each cycle has its own list of steps, whose choice can change a carbon-bearing precursor's growth hundreds of times, and decide whether there is any. A full layer can jam, since a step's products need their whole size in it, which can give a false lack of growth. Growth can be very sensitive to those sizes: making one residue 7% smaller cut one cycle's a hundredfold, and giving fragments that differ only in H their own sizes, in place of one, moved some onsets by over 200 K, in several functionals alike. Growth counts as the film's where it's near its composition, the precursor doesn't go on depositing with its residues, and no one foreign solid stays favoured, with over one atom a nm² of its foreign elements on the face, through all the doses (in unlimited growth, the precursor's) of the last cycle, or of most of the last ones where they swing. One usually is after some dose, so a real film may be impure. Growth doesn't count as self-limited where a longer dose of the precursor, or of a co-reactant with Al or Zn, was found to raise the deposit steeply, to several layers. All four functionals put every checked deposition from a halide, a carbonyl or RuO4 too far uphill, by about half of its enthalpy's mean size, so a lack of growth, or etching, may be false even where they agree. This model missed our pass mark against published processes (70% of each outcome right, and temperatures within 50 K, better than guessing their median and 75% in order). So did an earlier version, whose cases guided its changes. It ran at its own doses, on flat faces, and is fitted to no case, but wasn't built blind to any. Growth counted, self-limited or not, at any temperature that the paper tried, unless one foreign solid stayed favoured. The figures are rev-vdW-DF2's. Its new cases are too few for a pass. Of 6 processes that grew the metal, it grew it in 3, but all of those are just old cases with one more dose. In 6 that grew an oxide or a nitride, it grew no metal, but nothing else either. For 7 precursors, its temperatures of decomposition were a mean 219 K from the published ones (42% of the absolute temperature; +162 K with its sign), or 120 K (23%; +40 K) if their carbon can become graphite, against 85 K for guessing their median. Many of the published ones are only upper bounds, and one is disputed. On the old cases, which are no test of the changes, it grew the metal in 19 of the 24 that did (RPBE in 4, and rev-vdW-DF2 in 2 if every adsorbate crowds every other), and wrongly in 3 of the 11 that didn't. It was off by 78 K (16%; +58 K) in 18 lowest reported temperatures of growth, against 47 K for guessing, and by 267 K (50%; +255 K) in 8 of decomposition, or 126 K (24%; +37 K) with graphite, against 86 K. Temperatures outside 50 to 650 °C count as those ends, and without graphite 9 of the 15 precursors didn't decompose below 650 °C. Most of the processes that grew the metal burn the ligands of Ru, Rh or Ir, and none confirms the model's growth from a chloride, or of a silicide or an aluminide. The model also missed our pass mark on published processes for Co, Cu, Ni, Pt, W and four nitrides, with no silicide or aluminide among them. They were listed beforehand, but the model was then changed after runs on closely related cycles, and a few weren't calculated. In rev-vdW-DF2 it grew the metal in 13 of 15 that did (7 if every adsorbate crowds every other, and 4 in RPBE), though two of those were only a Cu precursor's own decomposition. The count stayed at 13 until more of nitrogen's steps were added, which made it 14, but that came after these results had been seen, so the gain is no test. It grew the metal in just 2 of 12 more that had been set aside as poorer tests. It grew a conducting nitride in 2 of 10 that did, and only from 450 °C. Of 28 that gave an oxide, another nitride or nothing, it wrongly grew the conductor in 11 (4 with that crowding), and nothing in 14. With O₂ or O₃ as the only co-reactant, all 12 processes of Co, Cu, Ni and W really gave oxides, but it gave the metal in 7. It was off by a mean 122 K (23% of the absolute temperature; +89 K with its sign) in 11 lowest reported temperatures of growth, most of all on the nitrides, against 79 K for guessing their median. In 11 temperatures of decomposition, many only bounds and none on Cu or Ni, it was off by 264 K (51%; +264 K), or 135 K (26%; +84 K) with graphite, against 66 K. Those figures count as 650 °C the 2 that didn't grow below that, and the 7 that didn't decompose (1 with graphite)."], "members": [{"member": "Mo(110)", "note": "The precursor's carbon has no sink in the model's main runs, so any that stays shuts the face, and limits the growth by assumption. A lack of deposition by the precursor alone, or a window's upper end, is therefore no sign that it's stable. In the other limit, if its carbon can also become graphite with no barrier, which may be too easy, the precursor alone first goes on depositing at 550 °C in rev-vdW-DF2. Only bare C atoms and chains become graphite, so any other fragments can jam the face, and delay that by over 100 K.", "rev-vdW-DF2": 0.0, "r²SCAN+rVV10": 0.0, "optB88-vdW": 0.0, "RPBE": 0.0}, {"member": "Mo(111)", "note": "The precursor's carbon has no sink in the model's main runs, so any that stays shuts the face, and limits the growth by assumption. A lack of deposition by the precursor alone, or a window's upper end, is therefore no sign that it's stable. In the other limit, if its carbon can also become graphite with no barrier, which may be too easy, the precursor alone first goes on depositing at 225 °C in rev-vdW-DF2. Only bare C atoms and chains become graphite, so any other fragments can jam the face, and delay that by over 100 K.", "rev-vdW-DF2": 0.0, "r²SCAN+rVV10": 0.0, "optB88-vdW": 0.0, "RPBE": 0.0}, {"member": "Mo(321)", "note": "In the model all sites are alike, and each fragment and top has the best place that was found, so on this face every site can act as the step's edge, and the terraces have no paths of their own. The precursor's carbon has no sink in the model's main runs, so any that stays shuts the face, and limits the growth by assumption. A lack of deposition by the precursor alone, or a window's upper end, is therefore no sign that it's stable. In the other limit, if its carbon can also become graphite with no barrier, which may be too easy, the precursor alone first goes on depositing at 325 °C in rev-vdW-DF2. Only bare C atoms and chains become graphite, so any other fragments can jam the face, and delay that by over 100 K. Near or below the simulated amounts of C*, DFT's layers rebuild the face or react, so their saturation is unsure, and a real face may go on reacting.", "rev-vdW-DF2": 0.0, "r²SCAN+rVV10": 0.0, "optB88-vdW": 0.0, "RPBE": 0.0}], "agreement": {"margin": 25.0, "all methods but RPBE": {"on_each_member's_sign": {"agree": 0, "disagree": 0, "too_close_to_tell": 3}, "on_each_pair's_order": {"agree": 0, "disagree": 0, "too_close_to_tell": 3}}, "all methods": {"on_each_member's_sign": {"agree": 0, "disagree": 0, "too_close_to_tell": 3}, "on_each_pair's_order": {"agree": 0, "disagree": 0, "too_close_to_tell": 3}}, "r²SCAN+rVV10 against rev-vdW-DF2": {"on_each_member's_sign": {"agree": 0, "disagree": 0, "too_close_to_tell": 3}, "on_each_pair's_order": {"agree": 0, "disagree": 0, "too_close_to_tell": 3}, "mean_difference": 0.0, "mean_absolute_difference_as_percent_of_the_mean_size": null, "mean_absolute_difference_in_changes_between_members_as_percent_of_their_mean_size": null}, "optB88-vdW against rev-vdW-DF2": {"on_each_member's_sign": {"agree": 0, "disagree": 0, "too_close_to_tell": 3}, "on_each_pair's_order": {"agree": 0, "disagree": 0, "too_close_to_tell": 3}, "mean_difference": 0.0, "mean_absolute_difference_as_percent_of_the_mean_size": null, "mean_absolute_difference_in_changes_between_members_as_percent_of_their_mean_size": null}, "RPBE against rev-vdW-DF2": {"on_each_member's_sign": {"agree": 0, "disagree": 0, "too_close_to_tell": 3}, "on_each_pair's_order": {"agree": 0, "disagree": 0, "too_close_to_tell": 3}, "mean_difference": 0.0, "mean_absolute_difference_as_percent_of_the_mean_size": null, "mean_absolute_difference_in_changes_between_members_as_percent_of_their_mean_size": null}}}]}